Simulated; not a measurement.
{"material": "Fd-3m HfW₂(110) on P3₁21 Te(10-10)", "family": "metals on semiconductors and insulators", "design": {"substrate": "Te", "film": "HfW2", "fit": 1}, "method": "One abrupt interface between two stoichiometric slabs in vacuum, at 0 K, with the film strained to the substrate. Indices are on the axes of each space group's standard setting. Each crystal was relaxed beforehand in r²SCAN+rVV10 in VASP. The learned potential PET-MAD ranked its faces and endings, and with D3 chose the arrangement, and but for magnetic metals and some other magnets set the film's thinning and inner displacements and each slab's far face, which DFT holds as they are. r²SCAN+rVV10 in our DFT code (PAW, 480 eV, dipole correction) relaxed up to 6 Å on each side of the interface, and the same atoms of each slab alone, for up to three pairs of endings. The values are those of the pair with the highest work of separation less the cost of its two cuts, which is the potential's less what the bare slabs gain in DFT. Band edges are those of the unstrained bulk crystals in HSE06, plus any spin–orbit shift from r²SCAN in VASP, lined up by the atoms' potentials in each slab's middle, and followed to the interface along any field there.", "check_against_measurements": {"summary": "The barriers were compared with published measurements on 249 pairs, whatever face was measured and with a pair's two barriers related by its measured gap, and were 0.45 eV off for electrons and 0.53 for holes (root mean square), with the largest misses on wide gaps. Their differences between two substrates under one metal beat predicting none, though for electrons only narrowly without the gaps of over 5 eV, but those between two metals on one substrate didn't: they were 0.44 eV off against 0.38, though 70% of those measured at 0.2 eV or more had the right sign. The works were compared with those of 62 pairs, mostly from liquid drops on ceramics or glass and then raised by 28% (the median by which the solid metals' calculated surface energies exceed their liquids' measured surface tensions), and were 0.76 J/m² too high on average, most of all on nitrides, SiC and diamond, and their differences were worse than predicting none (1.04 against 0.54 J/m²). The dipole is unchecked. Where two metals' barriers were calculated to differ by 0.65 eV or more, the measured difference was typically a third of that, so a ranking of metals is the calculation's, and may not hold in real contacts. The 25 electron barriers that were calculated at 0.6 eV or less, with 1.5 eV or more for holes, were 0.5 eV too low on average. About a fifth of the library was added after this comparison: most of its magnets, ordered alloys and semimetals, every crystal of over 24 atoms, and those with Pr, Nd or a noble gas. Eleven electron barriers with those metals, seven of them Cr's, were then 0.77 eV off, or 0.43 without Cr on BN, which was 2.2 eV too low. Three more were stopped unfinished.", "properties": {"electron barrier": {"bar": "missed, with an error in a change of substrate of 0.63 eV, against a bar of 0.40 and 1.31 for predicting no change", "least_change_taken_as_resolved": "0.65 eV"}, "hole barrier": {"bar": "missed, with an error in a change of substrate of 0.80 eV, against a bar of 0.40 and 1.71 for predicting no change", "least_change_taken_as_resolved": "0.8 eV"}}, "failed": {"a barrier's change between two metals on one substrate": "an error of 0.44 eV, against a bar of 0.40 and 0.38 for predicting no change", "work of separation": "an error in a change of 1.04 J/m², against a bar of 0.45 and 0.54 for predicting no change"}}, "known_limit": "Against measurements of liquid metals on crystals with a gap, this method's works of separation did worse than predicting no change. They are those of ideal, clean faces, and can be many times the measured ones, above all on diamond, SiC and nitrides.", "warnings": ["Nothing tests how far the two crystals would react in time, or whether this interface could be grown. Other faces, endings or oxygen contents can give very different values."], "caution": "Some of these results are doubtful; see the notes after them.", "substrate": {"formula": "Te", "space_group": "P3_121", "lattice_lengths_A": [4.467, 4.467, 5.95], "face": "(10-10)", "cells_in_the_ending": 1, "outer_planes_before_relaxing": "Te, Te at 1.0 Å, Te at 2.1 Å", "hse06_gap_eV": 0.41, "r2scan_rvv10_gap_without_spin_orbit_coupling_eV": 0.34, "spin_orbit_coupling_included": true, "bare_ionisation_energy_eV": 4.7, "bare_electron_affinity_eV": 4.29}, "film": {"formula": "HfW2", "space_group": "Fd-3m", "lattice_lengths_A": [7.558, 7.558, 7.558], "face": "(110)", "cells_in_the_ending": 1, "outer_planes_before_relaxing": "W, Hf₂W₂ at 1.3 Å, W₂ at 2.7 Å (the cut goes through a plane of W₂, and leaves it partly filled, with W)", "on_the_relaxed_bare_face": "each element's outermost atom lies at a depth of 0.0 Å for W and 1.2 Å for Hf", "note": "The lattice lengths are the unstrained crystal's, and the bare levels the strained film's.", "bare_work_function_eV": 4.16}, "fit": "2 cells of HfW₂(110) on 3 of Te(10-10), with [001] along [1-21-3], in 79.7 Å² and 114 atoms; the film is strained by +2.4% and −3.6% in the plane and +0.7% along its normal", "values": {"electron_barrier_eV": 0.31, "hole_barrier_eV": 0.1, "work_of_separation_J_per_m2": 3.35, "shortest_distance_across_A": 2.65, "interface_dipole_eV": -0.44}, "standard_errors": {"work_of_separation_J_per_m2": 0.01, "electron_barrier_eV": 0.02, "hole_barrier_eV": 0.02, "interface_dipole_eV": 0.07, "shortest_distance_across_A": 0.03}, "definitions": {"electron_barrier_eV": "The substrate's conduction edge less the Fermi level.", "hole_barrier_eV": "The Fermi level less the substrate's valence edge.", "work_of_separation_J_per_m2": "The energy to part the interface into two relaxed slabs, with the film still strained.", "shortest_distance_across_A": "The shortest distance between an atom of the substrate and one of the film.", "interface_dipole_eV": "How far joining raises the film's levels against the substrate's, from where a common vacuum level puts them.", "standard_errors": "Rough allowances for tied endings, a field in a slab, charge in r²SCAN's bands or a semimetal's gap on the k-mesh. They aren't statistical, and leave out the method's own error."}, "search": ["the learned potential PET-MAD, with D3's dispersion, relaxed 32 placings of 3 pairs of endings, and has a work of separation of 3.50 J/m² for this one", "Te ends, before relaxing and in one cell of its face, in Te, Te at 1.0 Å, Te at 2.1 Å", "HfW₂ ends, before relaxing and in one cell of its face, in W, Hf₂W₂ at 1.3 Å, W₂ at 2.7 Å (the cut goes through a plane of W₂, and leaves it partly filled, with W)"], "other_endings": ["in the same DFT with HfW₂ ending in Hf₂W₂, W₂ at 1.3 Å, Hf₂W₂ at 2.7 Å, which ranks 0.02 J/m² behind: electron barrier 0.27 eV, hole barrier 0.14 eV, dipole −0.30 eV and work of separation 3.32 J/m², with a bare work function of 4.26 eV for HfW₂ and W–Te nearest across (its joined cell's furthest atom, of Te, moved 4.59 Å; less sure, for a rearranged joined cell and the start of a reaction or of mixing)", "in the same DFT with HfW₂ ending in W₂, Hf₂W₂ at 1.3 Å, W₂ at 2.7 Å, which ranks 0.31 J/m² behind: electron barrier 0.15 eV, hole barrier 0.26 eV, dipole −0.73 eV and work of separation 3.04 J/m², with a bare work function of 3.72 eV for HfW₂ and W–Te nearest across (its joined cell's furthest atom, of Te, moved 2.42 Å; less sure, for charge in r²SCAN's own bands and a rearranged joined cell)", "another pair of endings ties with the first, in this ranking or in the potential's alone, so its values could have come first"], "bonding": "shortest distance across 2.65 Å (W–Te, the film's atom first); contacts within 1.17 times their covalent radii and 0.7 Å of both atoms' shortest: W–Te 23.8 per nm² at 2.65–3.21 Å, Hf–Te 12.5 per nm² at 2.88–3.41 Å", "structure": {"cell_A": [[4.467, 5.95, 0.0], [-8.933, 5.95, 0.0], [0.0, 0.0, 50.4]], "symbols": "Te Te Te Te Te Te Te Te Te Te Te Te Te Te Te Te Te Te Te Te Te Te Te Te Te Te Te Te Te Te Te Te Te Te Te Te Te Te Te Te Te Te Te Te Te Te Te Te Te Te Te Te Te Te W Hf Hf W W W W Hf Hf W W W W Hf Hf W W W W Hf Hf W W W W Hf Hf W W W W Hf Hf W W W W Hf Hf W W W W Hf Hf W W W W Hf Hf W W W W Hf Hf W W W", "substrate_atoms": 54, "positions_from_the_learned_potential_A": [[-1.72, 5.84, 7.43], [-3.4, 7.85, 8.34], [-1.65, 9.83, 9.45], [-3.89, 5.94, 11.35], [-1.18, 7.93, 12.36], [-3.87, 9.92, 13.39], [-1.64, 5.95, 15.2], [-3.42, 7.93, 16.23], [-1.64, 9.92, 17.26], [-3.87, 5.95, 19.07], [-1.18, 7.93, 20.1], [-3.87, 9.92, 21.12], [-1.64, 5.95, 22.94], [-3.42, 7.93, 23.97], [-1.68, 9.94, 24.98], [-4.86, 7.36, 26.73], [-2.34, 6.38, 27.78], [-3.36, 9.85, 28.83], [-6.18, 5.84, 7.43], [1.07, 1.9, 8.34], [2.82, 3.88, 9.45], [-8.36, 5.94, 11.35], [-5.65, 7.93, 12.36], [0.59, 3.97, 13.39], [-6.11, 5.95, 15.2], [1.05, 1.98, 16.23], [2.83, 3.97, 17.26], [-8.34, 5.95, 19.07], [-5.65, 7.93, 20.1], [0.59, 3.97, 21.12], [-6.11, 5.95, 22.94], [1.05, 1.98, 23.97], [3.08, 4.59, 25.3], [0.09, 0.8, 26.39], [-5.67, 6.75, 29.82], [-0.98, 3.64, 29.7], [2.75, 5.84, 7.43], [1.07, 7.85, 8.34], [-1.65, 3.88, 9.45], [0.57, 5.94, 11.35], [-1.18, 1.98, 12.36], [-3.87, 3.97, 13.39], [2.83, 5.95, 15.2], [1.05, 7.93, 16.23], [-1.64, 3.97, 17.26], [0.59, 5.95, 19.07], [-1.18, 1.98, 20.1], [-3.87, 3.97, 21.12], [2.83, 5.95, 22.94], [1.05, 7.93, 23.97], [-1.66, 3.93, 24.94], [1.88, 3.24, 28.06], [1.41, 6.68, 28.78], [-4.36, 3.8, 28.58], [-1.36, 7.83, 42.97], [-2.93, 5.67, 41.77], [-4.07, 8.68, 41.78], [-5.78, 4.2, 41.95], [-3.53, 2.66, 41.85], [-5.77, 6.38, 40.65], [-1.34, 7.89, 40.5], [-2.98, 10.14, 39.22], [-4.11, 4.16, 39.23], [-1.32, 5.62, 39.19], [-3.57, 7.13, 39.19], [-1.32, 7.88, 37.85], [-5.78, 6.39, 37.85], [-2.99, 5.65, 36.51], [-4.11, 8.62, 36.51], [-5.78, 4.16, 36.51], [-3.55, 2.67, 36.51], [-5.79, 6.38, 35.18], [-1.3, 7.89, 35.14], [-2.98, 10.12, 33.82], [-4.1, 4.16, 33.76], [-1.32, 5.65, 33.79], [-3.54, 7.12, 33.82], [-1.29, 7.89, 32.44], [-5.79, 6.35, 32.55], [-3.0, 5.64, 31.05], [-4.06, 8.63, 31.35], [-5.78, 4.18, 31.02], [-3.48, 2.67, 30.99], [-1.38, 7.8, 29.81], [3.11, 4.86, 42.97], [1.53, 2.7, 41.77], [0.39, 5.7, 41.78], [-1.32, 1.22, 41.95], [-8.0, 5.63, 41.85], [-1.31, 3.4, 40.65], [3.13, 4.91, 40.5], [1.49, 7.17, 39.22], [0.36, 1.19, 39.23], [-5.79, 8.6, 39.19], [0.9, 4.15, 39.19], [3.15, 4.9, 37.85], [-1.32, 3.41, 37.85], [1.48, 2.67, 36.51], [0.36, 5.65, 36.51], [-1.32, 1.19, 36.51], [-8.01, 5.65, 36.51], [-1.33, 3.41, 35.16], [3.16, 4.91, 35.16], [1.49, 7.15, 33.79], [0.36, 1.19, 33.8], [-5.79, 8.62, 33.84], [0.91, 4.16, 33.82], [3.15, 4.89, 32.47], [-1.33, 3.41, 32.47], [1.49, 2.68, 31.17], [0.38, 5.69, 31.3], [-1.26, 1.17, 31.05], [-7.99, 5.68, 31.11], [3.16, 4.78, 29.85]], "relaxed_positions_A": [[-1.72, 5.84, 7.43], [-3.4, 7.85, 8.34], [-1.65, 9.83, 9.45], [-3.89, 5.94, 11.35], [-1.18, 7.93, 12.36], [-3.87, 9.92, 13.39], [-1.64, 5.95, 15.2], [-3.42, 7.93, 16.23], [-1.64, 9.92, 17.26], [-3.87, 5.95, 19.07], [-1.18, 7.93, 20.1], [-3.87, 9.92, 21.12], [-1.64, 5.95, 22.94], [-3.42, 7.93, 23.97], [-1.66, 9.97, 24.93], [-4.88, 7.42, 26.88], [-2.35, 6.32, 27.87], [-3.36, 9.86, 28.87], [-6.18, 5.84, 7.43], [1.07, 1.9, 8.34], [2.82, 3.88, 9.45], [-8.36, 5.94, 11.35], [-5.65, 7.93, 12.36], [0.59, 3.97, 13.39], [-6.11, 5.95, 15.2], [1.05, 1.98, 16.23], [2.83, 3.97, 17.26], [-8.34, 5.95, 19.07], [-5.65, 7.93, 20.1], [0.59, 3.97, 21.12], [-6.11, 5.95, 22.94], [1.05, 1.98, 23.97], [3.05, 4.44, 25.19], [0.22, 0.71, 26.25], [-5.64, 6.77, 29.83], [-0.93, 3.67, 29.72], [2.75, 5.84, 7.43], [1.07, 7.85, 8.34], [-1.65, 3.88, 9.45], [0.57, 5.94, 11.35], [-1.18, 1.98, 12.36], [-3.87, 3.97, 13.39], [2.83, 5.95, 15.2], [1.05, 7.93, 16.23], [-1.64, 3.97, 17.26], [0.59, 5.95, 19.07], [-1.18, 1.98, 20.1], [-3.87, 3.97, 21.12], [2.83, 5.95, 22.94], [1.05, 7.93, 23.97], [-1.63, 3.94, 24.89], [1.85, 3.25, 28.07], [1.47, 6.72, 28.86], [-4.34, 3.81, 28.62], [-1.33, 7.82, 43.03], [-2.91, 5.66, 41.82], [-4.04, 8.67, 41.84], [-5.76, 4.19, 42.0], [-3.5, 2.65, 41.9], [-5.75, 6.37, 40.71], [-1.31, 7.88, 40.55], [-2.95, 10.14, 39.27], [-4.08, 4.16, 39.29], [-1.3, 5.61, 39.25], [-3.54, 7.12, 39.25], [-1.29, 7.87, 37.9], [-5.76, 6.38, 37.9], [-2.96, 5.64, 36.57], [-4.08, 8.62, 36.57], [-5.75, 4.15, 36.57], [-3.52, 2.67, 36.57], [-5.76, 6.38, 35.24], [-1.28, 7.88, 35.2], [-2.95, 10.13, 33.88], [-4.08, 4.14, 33.83], [-1.29, 5.65, 33.86], [-3.51, 7.12, 33.87], [-1.28, 7.89, 32.47], [-5.75, 6.34, 32.59], [-2.98, 5.63, 31.17], [-4.04, 8.63, 31.38], [-5.77, 4.18, 31.07], [-3.45, 2.68, 31.06], [-1.38, 7.8, 29.85], [3.13, 4.85, 43.03], [1.56, 2.69, 41.82], [0.42, 5.7, 41.84], [-1.29, 1.21, 42.0], [-7.97, 5.63, 41.9], [-1.28, 3.39, 40.71], [3.16, 4.9, 40.55], [1.51, 7.16, 39.27], [0.38, 1.18, 39.29], [-5.76, 8.59, 39.25], [0.92, 4.14, 39.25], [3.18, 4.9, 37.9], [-1.29, 3.41, 37.9], [1.5, 2.66, 36.57], [0.39, 5.64, 36.57], [-1.29, 1.18, 36.57], [-7.99, 5.64, 36.57], [-1.29, 3.41, 35.22], [3.18, 4.9, 35.2], [1.53, 7.16, 33.85], [0.39, 1.18, 33.84], [-5.76, 8.62, 33.87], [0.94, 4.15, 33.86], [3.19, 4.9, 32.49], [-1.31, 3.4, 32.53], [1.5, 2.67, 31.2], [0.41, 5.7, 31.34], [-1.25, 1.21, 31.08], [-7.96, 5.68, 31.14], [3.19, 4.81, 29.88]], "largest_force_eV_per_A": 0.065}, "notes_on_the_results": {"warnings": ["The joined cell has rearranged, moving an atom of Te in Te by 3.2 Å, and another search could end elsewhere."]}, "run_times": ["structure search with the learned potential PET-MAD and D3 (114 atoms): 196 s on 16 vCPUs (AMD EPYC).", "r²SCAN+rVV10 potentials and edges of a bulk crystal in our DFT code (3 atoms): 4 s on 16 vCPUs (AMD EPYC).", "HSE06 band edges of a bulk crystal in our DFT code (3 atoms): 7 s on 16 vCPUs (AMD EPYC).", "r²SCAN+rVV10 relaxation of a slab in our DFT code, 7 runs (54 to 114 atoms): 80 to 670 s each on 16 vCPUs (AMD EPYC, Intel Xeon).", "r²SCAN+rVV10 single point of a slab in our DFT code, 7 runs (54 to 114 atoms): 72 to 490 s each on 16 vCPUs (AMD EPYC)."]}